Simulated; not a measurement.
{"formula": "Ge2P2Se6", "space_group": "Pc", "property": "band gap", "method": {"name": "HSE06, without phonons or spin–orbit coupling, but for the values that name the coupling", "program": "dft", "known_error": "In our tests on 150 semiconductors to which it gave 1 to 4 eV, HSE06 missed the measured gap by 0.3 eV on average, and was up to about 1 eV too narrow in ionic ones."}, "notes": ["HSE06's band edges were sought on its k-mesh, at points where the ground state's bands lie at or near their edges, and where its own levels pointed to a narrower gap. So a place that symmetry doesn't fix is usually taken from those bands, and is only rough.", "Coordinates of k are in the reciprocal axes of the conventional cell."], "structure": {"cell": {"a": 6.723, "b": 7.695, "c": 11.939, "beta": 124.42}, "sites": [["Ge", "2a", 0, 0.1015, 0], ["Ge", "2a", 0.4909, 0.3545, 0.468], ["P", "2a", 0.6418, 0.1417, 0.2378], ["P", "2a", 0.9008, 0.3528, 0.3671], ["Se", "2a", 0.072, 0.4522, 0.2679], ["Se", "2a", 0.1574, 0.2247, 0.5624], ["Se", "2a", 0.3938, 0.249, 0.0358], ["Se", "2a", 0.4858, 0.0611, 0.3497], ["Se", "2a", 0.6631, 0.4502, 0.8634], ["Se", "2a", 0.8704, 0.0721, 0.7528]], "relaxed_in": "r²SCAN+rVV10", "starting_structure": "a guess, made by putting other elements into another crystal's structure, and relaxing or resizing it with learned potentials"}, "values": {"band_gap_eV": 2.19, "gap_type": "indirect", "valence_top_at": "zone-boundary point k = (0.5, 0, −1)", "conduction_bottom_at": "near k = (0.5, 0.27, −1)", "least_direct_gap_eV": 2.3, "least_direct_gap_at": "near k = (0.49, 0.18, −0.96)", "band_gap_with_spin_orbit_eV": 2.15}, "ground_state": {"method": "r²SCAN+rVV10", "program": "dft", "energy_above_hull_meV_per_atom": 50, "band_gap_eV": 1.74, "magnetic_order": "none"}, "notes_on_the_results": {"notes": ["At their nearest, the two edges' k-points lie 0.22 Å⁻¹ apart.", "The gap with spin–orbit coupling is HSE06's, less the 0.04 eV that the coupling takes from the gap in r²SCAN on this structure."]}, "run_times": {"this_property": ["HSE06 single point with band energies (20 atoms, 24 k-points, bands at 7 k-points): 44 s on 32 vCPUs (AMD EPYC).", "r²SCAN single point (20 atoms, 24 k-points): 20 s on 4 vCPUs (AMD EPYC).", "r²SCAN single point (20 atoms, 72 k-points): 18 s on 16 vCPUs (AMD EPYC).", "r²SCAN single point with band energies, 3 runs (20 atoms, 24 k-points): from 15 s (bands at 17 k-points) to 29 s (bands at 70 k-points) on 16 vCPUs (AMD EPYC), summing to 71 s.", "r²SCAN+SOC single point with band energies (20 atoms, 24 k-points, with a search for the band edges over many further k-points): 2.6 min on 16 vCPUs (AMD EPYC).", "Together these used 90 vCPU-minutes.", "Of these, the runs added for a study of the band edges with spin–orbit coupling (methods run: r²SCAN, r²SCAN+SOC) used 67 vCPU-minutes.", "A calculation may also rest on runs that weren't added for it."]}}